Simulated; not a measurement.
{"property": "ideal tensile strength", "host": "W", "host_structure": "bcc", "load": "tension along [1 0 0]", "guest": "Os on 1 of 16 W sites", "cell": "W15Os", "series": ["The ideal strength of bcc W in tension along [1 0 0], with a guest on 1 of 16 W sites", "The ideal strength of bcc W in tension along [1 0 0], by its share of Os on W sites"], "definition": "The crystal is stretched along [1 0 0], which is z, with its atoms and the other five stresses relaxed. The x axis is along [0 1 0]. The guests form an ordered, neutral superlattice, whether or not so much would dissolve. Its planes of guests can set the peak, so a random solution's strength may be quite different. The ideal strength is the first peak of the true stress against the engineering strain, along a path that keeps the cell's periodicity and the symmetry that the load leaves. It is an upper bound for a crystal with no defects, and real ones usually fail far below it.", "method": "r²SCAN, PBEsol and RPBE each relaxed the crystal and followed its own path, in VASP 6.6.1 (a patched build), in a cell of 16 atoms with 432 k-points and Methfessel–Paxton smearing of 0.2 eV. All values are from plane waves to 600 eV and the PAW datasets W_sv_GW and Os_sv_GW. Stresses were corrected for the basis's Pulay stress. An optimiser of ours relaxed whatever the load's symmetry leaves free, until what was left should change the stress by about 1% or 0.02 GPa, though a point, even the peak, can be some 6% high where the crystal is about to give way. The highest point was then nudged, within that symmetry, and relaxed again more tightly. A fall of under 2% or 0.12 GPa isn't counted as a peak. The peak is the highest calculated point, so its strain can be off by half a step, and its stress can be about 2% low. The runs had no spin, and at the highest stress a start from parallel moments found no lower state. With no load, the cell was also relaxed from a shake, which found nothing over 0.015 eV lower. The pure host's path, on its own usual k-mesh, was tested near its highest stress, and further back if it was unstable there. The test took the phonons by finite displacements (Phonopy), at the 32 wavevectors of a supercell of 32 atoms with 216 k-points, and long waves in every direction from the elastic constants under that stress. It misses instabilities at other wavevectors, and any that has healed by that strain. Wavevectors are in the conventional cell's reciprocal vectors. There is no spin–orbit coupling, zero-point motion or temperature.", "known_errors": "Values of this sort haven't been checked against measurements. In a sample of cases, a finer k-mesh with less smearing moved most peaks by under 1%, but several metals' by up to 7%. Where a curve pauses, the mesh can also decide whether that pause counts as the first peak, and so change the value severalfold. Single points in a second code, our DFT code, on the same structures gave most peak stresses within 2%, and all over 1 GPa within 6%. A metal's first slope is less certain than its peak. In tests of a metal with a guest, the finer mesh moved changes from the pure host of under 20% by up to 2 percentage points, so a smaller change means little.", "peak_stress_GPa": {"r2SCAN": 28.6, "PBEsol": 26.1, "RPBE": 24.0}, "agreement": "The methods span 4.6 GPa, or 18% of their mean size.", "strain_at_the_peak_percent": {"r2SCAN": 12.5, "PBEsol": 11.7, "RPBE": 12.5}, "how_the_path_ends": {"r2SCAN, PBEsol and RPBE": "The stress passes through a smooth peak."}, "earlier_instability": "Whether a distortion that the path forbids sets in earlier wasn't tested. In r²SCAN, in the pure host, no tested phonon or long wave is clearly unstable at a strain of 12.5%, where the stress is 96% of its highest.", "pure_host_peak_stress_on_the_same_k_points_GPa": {"r2SCAN": 32.3, "PBEsol": 29.8, "RPBE": 27.4}, "change_from_the_pure_host_percent": {"r2SCAN": -11.6, "PBEsol": -12.5, "RPBE": -12.5}, "agreement_on_the_change": "The methods agree on the sign. They span 0.9 percentage points, or 7% of their mean size.", "unstrained_crystal": {"space_group": "Pm-3m (221)", "conventional_cell_to_which_the_indices_refer_as_a_mean_over_the_supercell": {"r2SCAN": {"a_ang": 3.16}, "PBEsol": {"a_ang": 3.147}, "RPBE": {"a_ang": 3.189}}, "volume_that_the_guest_adds_good_to_about_1_r2SCAN_ang3": -1.7, "structure_r2SCAN": {"cell_ang": [[0.0, 6.319, 0.0], [6.319, 0.0, 0.0], [0.0, 0.0, -6.319]], "atoms_ang": ["W 1.584 4.736 -4.736", "W 4.736 1.584 -4.736", "W 0.000 0.000 -3.160", "W 1.584 1.584 -1.584", "W 3.160 0.000 0.000", "W 0.000 3.160 0.000", "W 1.584 1.584 -4.736", "W 3.160 3.160 -3.160", "W 4.736 1.584 -1.584", "W 1.584 4.736 -1.584", "W 3.160 3.160 0.000", "W 4.736 4.736 -4.736", "W 0.000 3.160 -3.160", "W 3.160 0.000 -3.160", "W 4.736 4.736 -1.584", "Os 0.000 0.000 0.000"]}}, "path_r2SCAN": {"columns": ["strain_percent", "stress_GPa", "energy_meV_per_atom", "volume_change_percent", "strain_along_x_percent", "strain_along_y_percent", "the_W–W_bond_that_stretches_most_ang"], "rows": ["0.0 | 0.01 | 0.0 | 0.0 | 0.0 | 0.0 | 3.168", "1.0 | 3.99 | 2.0 | 0.4 | -0.3 | -0.3 | 3.2", "2.5 | 9.51 | 11.9 | 1.1 | -0.7 | -0.7 | 3.249", "5.0 | 17.4 | 44.6 | 2.1 | -1.4 | -1.4 | 3.33", "7.5 | 23.5 | 93.6 | 3.0 | -2.1 | -2.1 | 3.414", "10.0 | 27.2 | 153.4 | 3.7 | -2.9 | -2.9 | 3.503", "12.5 | 28.6 | 217.9 | 4.2 | -3.7 | -3.7 | 3.586", "15.0 | 28.0 | 282.1 | 4.5 | -4.7 | -4.7 | 3.65"]}, "path_PBEsol_strain_percent_and_stress_GPa": "0.0 0.01; 1.0 3.88; 2.5 9.14; 5.0 16.5; 7.5 22.3; 10.0 25.6; 11.7 26.1; 12.5 26.0; 13.8 25.4; 15.0 24.2", "path_RPBE_strain_percent_and_stress_GPa": "0.0 0.02; 1.0 3.53; 2.5 8.34; 5.0 15.1; 7.5 20.2; 10.0 23.4; 12.5 24.0; 13.8 23.6; 15.0 22.6", "at_the_highest_stress_r2SCAN": {"space_group": "P4/mmm (123)", "stresses_xx_yy_zz_yz_xz_xy_GPa_tension_positive": [0.0, 0.0, 28.6, 0.0, 0.0, 0.0], "bonds_in_the_cell_with_their_lengths_unstrained_and_here_ang": ["4 W–W: 3.17 to 3.59", "2 W–Os: 3.16 to 3.55", "6 W–W: 3.16 to 3.55", "4 W–W: 3.15 to 3.52", "8 W–W: 2.73 to 2.80", "16 W–W: 2.74 to 2.80", "8 W–Os: 2.74 to 2.80", "3 more sets", "12 W–W: 3.16 to 3.04", "4 W–Os: 3.16 to 3.04", "8 W–W: 3.17 to 3.04"], "structure": {"cell_ang": [[0.0, 6.083, 0.0], [6.083, 0.0, 0.0], [0.0, 0.0, -7.109]], "atoms_ang": ["W 1.520 4.563 -5.316", "W 4.563 1.520 -5.316", "W 0.000 0.000 -3.555", "W 1.520 1.520 -1.793", "W 3.041 0.000 0.000", "W 0.000 3.041 0.000", "W 1.520 1.520 -5.316", "W 3.041 3.041 -3.555", "W 4.563 1.520 -1.793", "W 1.520 4.563 -1.793", "W 3.041 3.041 0.000", "W 4.563 4.563 -5.316", "W 0.000 3.041 -3.555", "W 3.041 0.000 -3.555", "W 4.563 4.563 -1.793", "Os 0.000 0.000 0.000"]}}, "run_times": ["r²SCAN relaxation of the crystal, in VASP, 2 runs (1 atoms): 32 to 237 s each on 16 vCPUs (AMD EPYC).", "r²SCAN relaxations of the crystal with its guest, in VASP (16 atoms): 1,317 s on 32 vCPUs (AMD EPYC).", "r²SCAN relaxations along the path, in VASP, 3 runs (16 atoms): 720 to 1,556 s each on 32 vCPUs (AMD EPYC, Intel Xeon).", "r²SCAN relaxations along the path, in VASP, 2 runs (1 atoms): 268 to 558 s each on 16 vCPUs (AMD EPYC, Intel Xeon).", "r²SCAN phonons and stiffness of the unstrained crystal, in VASP (32 atoms): 3,227 s on 32 vCPUs (AMD EPYC).", "r²SCAN phonons and stiffness of the strained crystal, in VASP (32 atoms): 3,021 s on 32 vCPUs (AMD EPYC).", "r²SCAN single point at the peak, and a trial of moments, in VASP (16 atoms): 822 s on 32 vCPUs (Intel Xeon).", "PBEsol relaxation of the crystal, in VASP (16 atoms): 190 s on 32 vCPUs (Intel Xeon).", "PBEsol relaxations along the path, in VASP, 2 runs (16 atoms): 1,363 to 1,638 s each on 32 vCPUs (AMD EPYC, Intel Xeon).", "PBEsol relaxation of the crystal, in VASP (1 atoms): 34 s on 16 vCPUs (Intel Xeon).", "PBEsol relaxations along the path, in VASP (1 atoms): 265 s on 16 vCPUs (AMD EPYC).", "RPBE relaxation of the crystal, in VASP (16 atoms): 336 s on 32 vCPUs (AMD EPYC).", "RPBE relaxations along the path, in VASP, 2 runs (16 atoms): 1,394 to 1,579 s each on 32 vCPUs (AMD EPYC).", "RPBE relaxation of the crystal, in VASP (1 atoms): 74 s on 16 vCPUs (AMD EPYC).", "RPBE relaxations along the path, in VASP (1 atoms): 141 s on 16 vCPUs (Intel Xeon)."]}